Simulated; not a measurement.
{"material": "R-3m PdCoO₂(0001) on Pca2₁ ZrO₂(210)", "family": "metals on semiconductors and insulators", "design": {"substrate": "ZrO2 Pca2_1", "film": "PdCoO2", "fit": 1}, "method": "One abrupt interface between two stoichiometric slabs in vacuum, at 0 K, with the film strained to the substrate. Indices are on the axes of each space group's standard setting. Each crystal was relaxed beforehand in r²SCAN+rVV10 in VASP. The learned potential PET-MAD ranked its faces and endings, and with D3 chose the arrangement, and but for magnetic metals and some other magnets set the film's thinning and inner displacements and each slab's far face, which DFT holds as they are. r²SCAN+rVV10 in our DFT code (PAW, 480 eV, dipole correction) relaxed up to 6 Å on each side of the interface, and the same atoms of each slab alone, for up to three pairs of endings. The values are those of the pair with the highest work of separation less the cost of its two cuts, which is the potential's less what the bare slabs gain in DFT. Band edges are those of the unstrained bulk crystals in HSE06, plus any spin–orbit shift from r²SCAN in VASP, lined up by the atoms' potentials in each slab's middle, and followed to the interface along any field there.", "check_against_measurements": {"summary": "The barriers were compared with published measurements on 249 pairs, whatever face was measured and with a pair's two barriers related by its measured gap, and were 0.45 eV off for electrons and 0.53 for holes (root mean square), with the largest misses on wide gaps. Their differences between two substrates under one metal beat predicting none, though for electrons only narrowly without the gaps of over 5 eV, but those between two metals on one substrate didn't: they were 0.44 eV off against 0.38, though 70% of those measured at 0.2 eV or more had the right sign. The works were compared with those of 62 pairs, mostly from liquid drops on ceramics or glass and then raised by 28% (the median by which the solid metals' calculated surface energies exceed their liquids' measured surface tensions), and were 0.76 J/m² too high on average, most of all on nitrides, SiC and diamond, and their differences were worse than predicting none (1.04 against 0.54 J/m²). The dipole is unchecked. Where two metals' barriers were calculated to differ by 0.65 eV or more, the measured difference was typically a third of that, so a ranking of metals is the calculation's, and may not hold in real contacts. The 25 electron barriers that were calculated at 0.6 eV or less, with 1.5 eV or more for holes, were 0.5 eV too low on average. About a fifth of the library was added after this comparison: most of its magnets, ordered alloys and semimetals, every crystal of over 24 atoms, and those with Pr, Nd or a noble gas. Eleven electron barriers with those metals, seven of them Cr's, were then 0.77 eV off, or 0.43 without Cr on BN, which was 2.2 eV too low. Three more were stopped unfinished.", "properties": {"electron barrier": {"bar": "missed, with an error in a change of substrate of 0.63 eV, against a bar of 0.40 and 1.31 for predicting no change", "least_change_taken_as_resolved": "0.65 eV"}, "hole barrier": {"bar": "missed, with an error in a change of substrate of 0.80 eV, against a bar of 0.40 and 1.71 for predicting no change", "least_change_taken_as_resolved": "0.8 eV"}}, "failed": {"a barrier's change between two metals on one substrate": "an error of 0.44 eV, against a bar of 0.40 and 0.38 for predicting no change", "work of separation": "an error in a change of 1.04 J/m², against a bar of 0.45 and 0.54 for predicting no change"}}, "known_limit": "Against measurements of liquid metals on crystals with a gap, this method's works of separation did worse than predicting no change. They are those of ideal, clean faces, and can be many times the measured ones, above all on diamond, SiC and nitrides.", "warnings": ["Nothing tests how far the two crystals would react in time, or whether this interface could be grown. Other faces, endings or oxygen contents can give very different values."], "substrate": {"formula": "ZrO2", "space_group": "Pca2_1", "lattice_lengths_A": [5.272, 5.064, 5.085], "face": "(210)", "cells_in_the_ending": 1, "outer_planes_before_relaxing": "ZrO, ZrO at 0.3 Å, O₃ at 0.7 Å, O₂ at 1.1 Å", "on_the_relaxed_bare_face": "each element's outermost atom lies at a depth of 0.0 Å for O and 0.7 Å for Zr", "hse06_gap_eV": 5.5, "r2scan_rvv10_gap_without_spin_orbit_coupling_eV": 4.39, "spin_orbit_coupling_included": true, "bare_ionisation_energy_eV": 7.57, "bare_electron_affinity_eV": 2.07}, "film": {"formula": "PdCoO2", "space_group": "R-3m", "lattice_lengths_A": [2.817, 2.817, 17.74], "face": "(0001)", "cells_in_the_ending": 1, "outer_planes_before_relaxing": "Pd, O at 2.0 Å, Co at 3.0 Å", "on_the_relaxed_bare_face": "each element's outermost atom lies at a depth of 0.0 Å for Pd, 2.0 Å for O and 3.0 Å for Co", "note": "The lattice lengths are the unstrained crystal's, and the bare levels the strained film's.", "bare_work_function_eV": 4.34}, "fit": "8 cells of PdCoO₂(0001) on 1 of ZrO₂(210), with [10-10] along [001], in 58.1 Å² and 160 atoms; the film is strained by +4.2% and +1.3% in the plane and −0.9% along its normal", "values": {"electron_barrier_eV": 1.88, "hole_barrier_eV": 3.62, "work_of_separation_J_per_m2": 2.25, "shortest_distance_across_A": 1.93, "interface_dipole_eV": 0.39}, "standard_errors": {}, "definitions": {"electron_barrier_eV": "The substrate's conduction edge less the Fermi level.", "hole_barrier_eV": "The Fermi level less the substrate's valence edge.", "work_of_separation_J_per_m2": "The energy to part the interface into two relaxed slabs, with the film still strained.", "shortest_distance_across_A": "The shortest distance between an atom of the substrate and one of the film.", "interface_dipole_eV": "How far joining raises the film's levels against the substrate's, from where a common vacuum level puts them."}, "search": ["the learned potential PET-MAD, with D3's dispersion, relaxed 32 placings of 2 pairs of endings, and has a work of separation of 2.17 J/m² for this one", "ZrO₂ ends, before relaxing and in one cell of its face, in ZrO, ZrO at 0.3 Å, O₃ at 0.7 Å, O₂ at 1.1 Å", "PdCoO₂ ends, before relaxing and in one cell of its face, in Pd, O at 2.0 Å, Co at 3.0 Å"], "other_endings": ["in the same DFT with PdCoO₂ ending in O, Co at 1.0 Å, O at 1.9 Å, which ranks 1.40 J/m² behind: electron barrier 4.71 eV, hole barrier 0.79 eV, dipole +1.10 eV and work of separation 0.89 J/m², with a bare work function of 7.88 eV for PdCoO₂ and O–Zr nearest across (its joined cell's furthest atom, of O, moved 0.38 Å; less sure, for a field in a slab)"], "bonding": "shortest distance across 1.93 Å (Pd–O, the film's atom first); contacts within 1.17 times their covalent radii and 0.7 Å of both atoms' shortest: Pd–O 10.3 per nm² at 1.93–2.29 Å, Pd–Zr 6.9 per nm² at 2.47–2.80 Å", "structure": {"cell_A": [[5.085, 0.0, 0.0], [0.0, 11.418, 0.0], [0.0, 0.0, 43.2]], "symbols": "O Zr Zr O O O O O O Zr Zr O O Zr Zr O O O O O O Zr Zr O O Zr Zr O O O O O O Zr Zr O O Zr Zr O O O O O O Zr Zr O O Zr Zr O O O O O O Zr Zr O O Zr Zr O O O O O O Zr Zr O O Zr Zr O O O O O O Zr Zr O O Zr Zr O O O O O O Zr Zr O O Co O Pd O Co O Pd O Co O Pd O Co O Pd O Co O Pd O Co O Pd O Co O Pd O Co O Pd O Co O Pd O Co O Pd O Co O Pd O Co O Pd O Co O Pd O Co O Pd O Co O Pd O Co O Pd", "substrate_atoms": 96, "positions_from_the_learned_potential_A": [[0.91, 6.38, 7.01], [2.08, 5.04, 7.82], [0.16, 10.7, 7.66], [1.18, 0.81, 6.99], [1.36, 9.08, 7.8], [3.96, 8.96, 7.98], [0.93, 3.41, 7.98], [3.45, 3.36, 8.07], [3.49, 0.03, 8.38], [2.28, 1.73, 8.43], [0.13, 7.46, 8.53], [3.49, 6.18, 8.72], [0.96, 10.99, 9.48], [2.65, 9.58, 9.4], [4.88, 3.67, 9.68], [0.99, 5.55, 9.54], [1.15, 2.08, 10.11], [3.71, 1.99, 10.33], [1.34, 8.08, 10.23], [3.89, 8.02, 10.43], [3.23, 4.45, 10.74], [2.62, 6.39, 10.77], [5.04, 0.49, 11.07], [3.32, 10.7, 11.04], [0.66, 3.89, 11.77], [2.47, 2.77, 11.84], [0.02, 8.29, 12.11], [0.74, 10.19, 12.11], [1.27, 6.56, 12.42], [3.81, 6.48, 12.58], [1.27, 1.2, 12.6], [3.81, 1.11, 12.76], [3.25, 8.91, 13.05], [2.55, 10.82, 13.07], [0.01, 4.96, 13.36], [3.25, 3.83, 13.38], [0.71, 8.34, 14.15], [2.55, 7.21, 14.16], [0.01, 1.35, 14.45], [0.71, 3.26, 14.48], [1.27, 11.06, 14.76], [3.81, 10.97, 14.92], [1.27, 5.69, 14.94], [3.81, 5.61, 15.1], [3.25, 1.98, 15.38], [2.55, 3.9, 15.41], [0.01, 9.46, 15.7], [3.25, 8.33, 15.71], [0.71, 1.41, 16.48], [2.55, 0.28, 16.5], [0.01, 5.84, 16.79], [0.71, 7.75, 16.81], [1.27, 4.13, 17.1], [3.81, 4.04, 17.26], [1.27, 10.18, 17.28], [3.81, 10.1, 17.44], [3.25, 6.47, 17.72], [2.55, 8.39, 17.75], [0.01, 2.53, 18.04], [3.25, 1.4, 18.05], [0.71, 5.9, 18.82], [2.55, 4.77, 18.84], [0.01, 10.33, 19.13], [0.71, 0.83, 19.15], [1.27, 8.62, 19.43], [3.81, 8.54, 19.6], [1.27, 3.26, 19.61], [3.81, 3.16, 19.8], [3.24, 10.96, 20.05], [2.56, 1.43, 20.05], [5.07, 6.99, 20.36], [3.26, 5.85, 20.44], [0.68, 10.38, 21.22], [2.51, 9.22, 21.14], [0.09, 3.39, 21.39], [0.78, 5.34, 21.44], [1.29, 1.67, 21.76], [3.86, 1.63, 21.94], [1.21, 7.76, 21.97], [3.74, 7.63, 22.13], [3.7, 4.21, 22.6], [2.46, 5.94, 22.52], [5.07, 0.11, 22.76], [3.21, 10.39, 22.66], [1.23, 3.74, 23.3], [2.62, 2.23, 23.5], [4.91, 7.93, 23.79], [0.59, 9.82, 24.03], [1.11, 6.44, 24.28], [3.64, 6.14, 24.36], [1.27, 0.91, 24.28], [3.82, 0.6, 24.5], [3.2, 8.63, 24.66], [2.48, 10.48, 24.62], [4.98, 4.66, 24.48], [3.7, 3.17, 24.85], [4.44, 9.99, 36.21], [3.59, 8.56, 35.37], [2.73, 7.14, 34.42], [2.73, 7.13, 32.45], [2.74, 7.15, 30.44], [4.42, 9.99, 29.51], [3.55, 8.57, 28.6], [3.4, 8.58, 26.63], [4.44, 1.43, 36.21], [3.59, 0.0, 35.37], [2.73, 9.99, 34.42], [2.73, 9.99, 32.45], [2.73, 9.99, 30.43], [4.44, 1.42, 29.53], [3.58, 0.01, 28.58], [3.75, 0.26, 26.6], [1.9, 0.0, 36.21], [1.05, 9.99, 35.37], [0.19, 8.56, 34.42], [0.19, 8.56, 32.45], [0.19, 8.56, 30.43], [1.88, 11.41, 29.49], [1.01, 9.98, 28.57], [0.75, 9.84, 26.54], [4.44, 4.28, 36.21], [3.59, 2.86, 35.37], [2.73, 1.43, 34.42], [2.73, 1.43, 32.45], [2.74, 1.4, 30.45], [4.43, 4.29, 29.56], [3.58, 2.86, 28.69], [3.68, 2.96, 26.76], [1.9, 2.86, 36.21], [1.05, 1.43, 35.37], [0.19, 0.0, 34.42], [0.19, 11.42, 32.45], [0.22, 11.41, 30.43], [1.88, 2.85, 29.55], [1.05, 1.44, 28.55], [1.16, 1.34, 26.5], [4.44, 7.14, 36.21], [3.59, 5.71, 35.37], [2.73, 4.28, 34.42], [2.73, 4.28, 32.45], [2.73, 4.3, 30.47], [4.41, 7.14, 29.5], [3.56, 5.7, 28.58], [3.54, 5.85, 26.56], [1.9, 5.71, 36.21], [1.05, 4.28, 35.37], [0.19, 2.86, 34.42], [0.19, 2.85, 32.45], [0.2, 2.85, 30.47], [1.87, 5.71, 29.52], [1.01, 4.28, 28.68], [1.25, 4.13, 26.61], [1.9, 8.57, 36.21], [1.05, 7.14, 35.37], [0.19, 5.71, 34.42], [0.19, 5.71, 32.45], [0.2, 5.73, 30.45], [1.87, 8.56, 29.5], [1.01, 7.12, 28.54], [1.03, 6.94, 26.49]], "relaxed_positions_A": [[0.91, 6.38, 7.01], [2.08, 5.04, 7.82], [0.16, 10.7, 7.66], [1.18, 0.81, 6.99], [1.36, 9.08, 7.8], [3.96, 8.96, 7.98], [0.93, 3.41, 7.98], [3.45, 3.36, 8.07], [3.49, 0.03, 8.38], [2.28, 1.73, 8.43], [0.13, 7.46, 8.53], [3.49, 6.18, 8.72], [0.96, 10.99, 9.48], [2.65, 9.58, 9.4], [4.88, 3.67, 9.68], [0.99, 5.55, 9.54], [1.15, 2.08, 10.11], [3.71, 1.99, 10.33], [1.34, 8.08, 10.23], [3.89, 8.02, 10.43], [3.23, 4.45, 10.74], [2.62, 6.39, 10.77], [5.04, 0.49, 11.07], [3.32, 10.7, 11.04], [0.66, 3.89, 11.77], [2.47, 2.77, 11.84], [0.02, 8.29, 12.11], [0.74, 10.19, 12.11], [1.27, 6.56, 12.42], [3.81, 6.48, 12.58], [1.27, 1.2, 12.6], [3.81, 1.11, 12.76], [3.25, 8.91, 13.05], [2.55, 10.82, 13.07], [0.01, 4.96, 13.36], [3.25, 3.83, 13.38], [0.71, 8.34, 14.15], [2.55, 7.21, 14.16], [0.01, 1.35, 14.45], [0.71, 3.26, 14.48], [1.27, 11.06, 14.76], [3.81, 10.97, 14.92], [1.27, 5.69, 14.94], [3.81, 5.61, 15.1], [3.25, 1.98, 15.38], [2.55, 3.9, 15.41], [0.01, 9.46, 15.7], [3.25, 8.33, 15.71], [0.71, 1.41, 16.48], [2.55, 0.28, 16.5], [0.01, 5.84, 16.79], [0.71, 7.75, 16.81], [1.27, 4.13, 17.1], [3.81, 4.04, 17.26], [1.27, 10.18, 17.28], [3.81, 10.1, 17.44], [3.25, 6.47, 17.72], [2.55, 8.39, 17.75], [0.01, 2.53, 18.04], [3.25, 1.4, 18.05], [0.71, 5.9, 18.82], [2.55, 4.77, 18.84], [0.01, 10.33, 19.13], [0.71, 0.83, 19.15], [1.27, 8.62, 19.43], [3.81, 8.54, 19.6], [1.27, 3.26, 19.61], [3.81, 3.15, 19.79], [3.23, 10.96, 20.03], [2.56, 1.43, 20.08], [5.06, 6.99, 20.38], [3.25, 5.84, 20.42], [0.67, 10.38, 21.2], [2.5, 9.23, 21.15], [0.09, 3.39, 21.41], [0.78, 5.34, 21.43], [1.29, 1.66, 21.77], [3.86, 1.63, 21.95], [1.21, 7.76, 21.96], [3.75, 7.61, 22.13], [3.69, 4.2, 22.57], [2.47, 5.92, 22.54], [5.07, 0.1, 22.78], [3.2, 10.39, 22.66], [1.24, 3.74, 23.27], [2.62, 2.23, 23.53], [4.92, 7.91, 23.79], [0.6, 9.81, 23.98], [1.14, 6.44, 24.26], [3.65, 6.12, 24.37], [1.26, 0.9, 24.29], [3.82, 0.56, 24.5], [3.23, 8.63, 24.67], [2.47, 10.47, 24.67], [5.03, 4.65, 24.53], [3.77, 3.12, 24.84], [4.44, 10.02, 36.24], [3.59, 8.6, 35.4], [2.73, 7.17, 34.44], [2.74, 7.17, 32.48], [2.74, 7.18, 30.47], [4.43, 10.02, 29.55], [3.55, 8.6, 28.62], [3.37, 8.58, 26.66], [4.44, 1.46, 36.24], [3.59, 0.03, 35.4], [2.73, 10.02, 34.44], [2.74, 10.02, 32.48], [2.74, 10.02, 30.47], [4.44, 1.45, 29.56], [3.59, 0.04, 28.6], [3.77, 0.29, 26.62], [1.9, 0.03, 36.24], [1.05, 10.02, 35.4], [0.19, 8.6, 34.44], [0.2, 8.59, 32.48], [0.19, 8.59, 30.47], [1.89, 11.45, 29.53], [1.03, 10.02, 28.61], [0.72, 9.8, 26.57], [4.44, 4.32, 36.24], [3.59, 2.89, 35.4], [2.73, 1.46, 34.44], [2.74, 1.46, 32.48], [2.76, 1.44, 30.48], [4.43, 4.32, 29.6], [3.58, 2.9, 28.7], [3.67, 2.98, 26.77], [1.9, 2.89, 36.24], [1.05, 1.46, 35.4], [0.19, 0.03, 34.44], [0.2, 11.45, 32.48], [0.22, 11.44, 30.47], [1.88, 2.89, 29.58], [1.06, 1.46, 28.57], [1.18, 1.3, 26.51], [4.44, 7.17, 36.24], [3.59, 5.74, 35.4], [2.73, 4.32, 34.44], [2.74, 4.31, 32.48], [2.73, 4.33, 30.5], [4.42, 7.17, 29.53], [3.56, 5.73, 28.6], [3.54, 5.84, 26.58], [1.9, 5.74, 36.24], [1.05, 4.32, 35.4], [0.19, 2.89, 34.44], [0.2, 2.89, 32.48], [0.2, 2.87, 30.5], [1.87, 5.74, 29.56], [1.02, 4.32, 28.7], [1.18, 4.08, 26.6], [1.9, 8.6, 36.24], [1.05, 7.17, 35.4], [0.19, 5.74, 34.44], [0.2, 5.74, 32.48], [0.2, 5.77, 30.49], [1.87, 8.59, 29.54], [1.01, 7.15, 28.56], [1.03, 6.93, 26.49]], "largest_force_eV_per_A": 0.03}, "run_times": ["structure search with the learned potential PET-MAD and D3 (160 atoms): 313 s on 16 vCPUs (AMD EPYC).", "r²SCAN+rVV10 potentials and edges of a bulk crystal in our DFT code (12 atoms): 8 s on 16 vCPUs (Intel Xeon).", "HSE06 band edges of a bulk crystal in our DFT code (12 atoms): 8 s on 16 vCPUs (AMD EPYC).", "r²SCAN+rVV10 relaxation of a slab in our DFT code, 5 runs (64 to 160 atoms): 63 to 1,829 s each on 16 vCPUs (AMD EPYC, Intel Xeon).", "r²SCAN+rVV10 single point of a slab in our DFT code, 5 runs (64 to 160 atoms): 89 to 853 s each on 16 vCPUs (AMD EPYC, Intel Xeon)."]}